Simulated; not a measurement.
{"material": "I4/mmm Ca₄As₂O(001) on Fd-3m MgSc₂S₄(100)", "family": "junctions of semiconductors and insulators", "design": {"substrate": "MgSc2S4", "film": "Ca4As2O", "fit": 1}, "method": "One abrupt interface between two stoichiometric slabs in vacuum, at 0 K, with the film strained to the substrate. Indices are on the axes of each space group's standard setting. Each crystal was relaxed beforehand in r²SCAN+rVV10 in VASP. The learned potential PET-MAD ranked its faces and endings, and with D3 chose the arrangement, and but for magnetic metals and some other magnets set the film's thinning and inner displacements and each slab's far face, which DFT holds as they are. r²SCAN+rVV10 in our DFT code (PAW, 480 eV, dipole correction) relaxed up to 6 Å on each side of the interface, and the same atoms of each slab alone, for up to three pairs of endings. The values are those of the pair with the highest work of separation less the cost of its two cuts, which is the potential's less what the bare slabs gain in DFT. A further search with PET-MAD and D3 then tried MgSc₂S₄(100) ending in a chessboard of its tetrahedral cations, which needs a doubled cell. Its best pair of endings was relaxed in the same way, with its next if that was within 0.5 J/m², unless the potential put them over 1.5 J/m² behind the first search's best. They're ranked against single points of the first search's leading pair on that build, whose relaxed bare film they use where they share it. In that ranking the cuts' costs are from the bare slabs' DFT energies, with the potential's allowance for one face of a slab having relaxed more than the other. Any lead of under 0.4 J/m² then counts as a tie. Band edges are those of the unstrained bulk crystals in HSE06, plus any spin–orbit shift, lined up by the atoms' potentials in each slab's middle, and followed to the interface along any field there. The spin–orbit shifts of Ca₄As₂O are from r²SCAN in VASP.", "check_against_measurements": {"summary": "The valence offsets were compared with published measurements on 103 pairs, whatever face was measured, and the conduction offsets on 40, many of them derived from measured gaps. They were 0.91 and 0.93 eV off (root mean square). Half of the valence offsets were within 0.38 eV, but 19 missed by over 1 eV, and the worst by 3.9 eV. Sorted afterwards, those with a face that is said to be made neutral by a partly filled plane, or with a warning of a field, did no better than predicting no change, and those with a gap of over 6 eV were about 1.2 eV off. The work and the dipole are unchecked. About a fifth of the library was added after this comparison: most of its magnets, ordered alloys and semimetals, every crystal of over 24 atoms, and those with Pr, Nd or a noble gas.", "properties": {"valence offset": {"bar": "missed, with a mean error in a change of 0.92 eV, against a bar of 0.35 and 1.76 for predicting no change", "least_change_taken_as_resolved": "0.95 eV"}, "conduction offset": {"bar": "missed, with a mean error in a change of 0.70 eV, against a bar of 0.35 and 1.42 for predicting no change", "least_change_taken_as_resolved": "0.95 eV"}}}, "known_limit": "Our DFT code often warns that a k-mesh, which is shifted off Γ, lacks the crystal's symmetry. For 107 bulk crystals with that warning, the HSE06 gaps were within 0.1 eV of VASP's. Its effect on the slabs is untested.", "warnings": ["Nothing tests how far the two crystals would react in time, or whether this interface could be grown. Other faces, endings or oxygen contents can give very different values."], "caution": "Some of these results are doubtful; see the notes after them.", "substrate": {"formula": "MgSc2S4", "space_group": "Fd-3m", "lattice_lengths_A": [10.634, 10.634, 10.634], "face": "(100)", "cells_in_the_ending": 2, "outer_planes_before_relaxing": "Mg, Sc₄S₈ at 1.3 Å, Mg₂ at 2.7 Å", "on_the_relaxed_bare_face": "each element's outermost atom lies at a depth of 0.0 Å for S, 0.2 Å for Mg and 0.4 Å for Sc", "hse06_gap_eV": 2.61, "r2scan_rvv10_gap_without_spin_orbit_coupling_eV": 1.96, "spin_orbit_coupling_included": false, "bare_ionisation_energy_eV": null, "bare_electron_affinity_eV": null}, "film": {"formula": "Ca4As2O", "space_group": "I4/mmm", "lattice_lengths_A": [4.53, 4.53, 15.358], "face": "(001)", "cells_in_the_ending": 1, "outer_planes_before_relaxing": "Ca, As at 0.5 Å, Ca₂O at 2.6 Å", "on_the_relaxed_bare_face": "each element's outermost atom lies at a depth of 0.0 Å for Ca, 0.4 Å for As and 2.4 Å for O", "note": "The lattice lengths are the unstrained crystal's, and the bare levels the strained film's.", "hse06_gap_eV": 1.86, "r2scan_rvv10_gap_without_spin_orbit_coupling_eV": 1.55, "spin_orbit_coupling_included": true, "bare_ionisation_energy_eV": 4.28, "bare_electron_affinity_eV": 2.42}, "fit": "5 cells of Ca₄As₂O(001) on 2 of MgSc₂S₄(100), with [120] along [001], in 113.1 Å² and 203 atoms; the film is strained by +5.0% and +5.0% in the plane and −2.1% along its normal", "values": {"valence_offset_eV": 1.88, "conduction_offset_eV": 1.14, "work_of_separation_J_per_m2": 0.94, "shortest_distance_across_A": 2.53, "interface_dipole_eV": null, "alignment": "staggered (type II), with the lower conduction edge in MgSc₂S₄ and the higher valence edge in Ca₄As₂O"}, "standard_errors": {"work_of_separation_J_per_m2": 0.09, "valence_offset_eV": 0.05, "conduction_offset_eV": 0.05, "interface_dipole_eV": null, "shortest_distance_across_A": 0.03}, "definitions": {"valence_offset_eV": "The film's valence edge less the substrate's.", "conduction_offset_eV": "The film's conduction edge less the substrate's.", "work_of_separation_J_per_m2": "The energy to part the interface into two relaxed slabs, with the film still strained.", "shortest_distance_across_A": "The shortest distance between an atom of the substrate and one of the film.", "interface_dipole_eV": "How far joining raises the film's levels against the substrate's, from where a common vacuum level puts them.", "standard_errors": "Rough allowances for tied endings, a field in a slab, charge in r²SCAN's bands or a semimetal's gap on the k-mesh. They aren't statistical, and leave out the method's own error."}, "search": ["the learned potential PET-MAD, with D3's dispersion, relaxed 32 placings in its first search and 32 more in its further one, and has a work of separation of 1.07 J/m² for the reported placing", "MgSc₂S₄(100) is made neutral by a partly filled outer plane, and ends, before relaxing and in 2 cells of its face, in Mg, Sc₄S₈ at 1.3 Å, Mg₂ at 2.7 Å", "Ca₄As₂O ends, before relaxing and in one cell of its face, in Ca, As at 0.5 Å, Ca₂O at 2.6 Å"], "other_endings": null, "bonding": "shortest distance across 2.53 Å (As–Mg, the film's atom first); contacts within 1.17 times their covalent radii and 0.7 Å of both atoms' shortest: As–Mg 0.9 per nm² at 2.53 Å, As–Sc 1.8 per nm² at 2.67–2.69 Å, Ca–S 8.0 per nm² at 2.82–3.23 Å, Ca–Mg 0.9 per nm² at 3.54 Å, Ca–Sc 1.8 per nm² at 3.58–3.59 Å", "structure": {"cell_A": [[7.52, 7.52, 0.0], [-7.52, 7.52, 0.0], [0.0, 0.0, 51.84]], "symbols": "Mg S S S S Sc Sc Sc Sc S S S S Mg Mg S S S S Sc Sc Sc Sc S S S S Mg Mg S S S S Sc Sc Sc Sc S S S S Mg Mg S S S S Sc Sc Sc Sc S S S S Mg Mg S S S S Sc Sc Sc Sc S S S S Mg Mg S S S S Sc Sc Sc Sc S S S S Mg Mg S S S S Sc Sc Sc Sc S S S S Mg Ca As Ca Ca O As Ca Ca As Ca Ca O As Ca Ca As Ca Ca O As Ca Ca As Ca Ca O As Ca Ca As Ca Ca O As Ca Ca As Ca Ca O As Ca Ca As Ca Ca O As Ca Ca As Ca Ca O As Ca Ca As Ca Ca O As Ca Ca As Ca Ca O As Ca Ca As Ca Ca O As Ca Ca As Ca Ca O As Ca Ca As Ca Ca O As Ca Ca As Ca Ca O As Ca Ca As Ca Ca O As Ca", "substrate_atoms": 98, "positions_from_the_learned_potential_A": [[-2.41, 3.77, 6.8], [-0.02, 9.16, 6.56], [-0.03, 13.4, 6.57], [-0.21, 1.84, 6.55], [-0.22, 5.67, 6.56], [5.6, 7.47, 6.94], [1.73, 7.43, 6.94], [-1.92, 7.57, 6.94], [-5.79, 7.61, 6.94], [-3.82, 5.79, 6.78], [3.71, 9.26, 6.78], [3.68, 5.83, 6.82], [-3.84, 9.22, 6.82], [-0.02, 11.27, 7.8], [0.31, 3.75, 7.94], [1.97, 7.49, 9.39], [-2.04, 7.5, 9.41], [-5.55, 7.55, 9.39], [5.48, 7.54, 9.41], [3.69, 9.41, 9.37], [3.79, 5.61, 9.33], [-3.73, 9.43, 9.33], [-3.83, 5.64, 9.37], [-1.94, 11.28, 9.43], [1.95, 11.28, 9.43], [-1.98, 3.76, 9.32], [2.04, 3.76, 9.5], [-0.03, 7.53, 10.75], [7.49, 7.51, 10.75], [-3.76, 5.53, 11.95], [-3.76, 9.51, 11.95], [3.76, 5.53, 11.95], [3.76, 9.51, 11.95], [1.88, 3.76, 12.02], [-1.88, 3.76, 12.02], [1.88, 11.28, 12.02], [-1.88, 11.28, 12.02], [0.0, 9.51, 12.1], [0.0, 5.53, 12.1], [0.0, 1.99, 12.1], [-0.0, 13.05, 12.1], [-3.76, 7.52, 13.35], [3.76, 7.52, 13.35], [-1.77, 3.76, 14.6], [1.77, 11.28, 14.6], [-1.77, 11.28, 14.6], [1.77, 3.76, 14.6], [0.0, 5.64, 14.68], [0.0, 1.88, 14.68], [-0.0, 13.16, 14.68], [-0.0, 9.4, 14.68], [-5.75, 7.52, 14.76], [-1.77, 7.52, 14.76], [1.77, 7.52, 14.76], [5.75, 7.52, 14.76], [-3.76, 3.76, 16.01], [3.76, 3.76, 16.01], [-0.0, 9.29, 17.26], [0.0, 13.27, 17.26], [0.0, 1.77, 17.26], [0.0, 5.75, 17.26], [5.64, 7.52, 17.34], [1.88, 7.52, 17.34], [-1.88, 7.52, 17.34], [-5.64, 7.52, 17.34], [-3.76, 5.75, 17.42], [3.76, 9.29, 17.42], [3.76, 5.75, 17.42], [-3.76, 9.29, 17.42], [0.18, 11.27, 18.62], [-0.16, 3.76, 18.65], [1.93, 7.54, 19.95], [-1.96, 7.47, 19.95], [-5.42, 7.51, 19.94], [5.45, 7.58, 19.92], [3.66, 9.44, 20.07], [3.72, 5.71, 19.89], [-3.66, 9.35, 19.91], [-3.72, 5.59, 20.06], [-1.97, 11.32, 19.8], [1.97, 11.34, 20.27], [-2.0, 3.71, 20.28], [2.03, 3.72, 19.8], [-0.04, 7.47, 21.48], [0.01, 15.0, 21.07], [-3.81, 5.62, 22.79], [-3.63, 9.64, 22.51], [3.77, 5.49, 22.39], [3.65, 9.46, 22.74], [1.92, 3.74, 22.19], [-1.83, 3.55, 22.94], [1.76, 11.44, 23.0], [-1.8, 11.43, 22.19], [-0.1, 9.57, 22.87], [0.1, 5.32, 22.84], [0.23, 1.79, 22.73], [-0.11, 13.25, 22.8], [-5.18, 7.93, 23.49], [-3.42, 5.67, 45.29], [-1.92, 2.65, 44.91], [3.34, 10.93, 42.86], [-1.17, 4.91, 42.86], [-3.43, 5.67, 42.91], [-1.92, 2.66, 40.83], [-3.43, 5.67, 40.3], [-1.92, 2.66, 37.91], [-3.43, 5.67, 37.38], [-1.17, 4.92, 35.34], [3.34, 10.93, 35.34], [-1.92, 2.66, 35.34], [7.1, 7.17, 33.31], [-1.92, 2.66, 32.78], [-3.43, 5.67, 30.39], [-1.92, 2.66, 29.86], [3.36, 10.86, 27.8], [-1.18, 4.89, 28.0], [-3.43, 5.65, 27.93], [-1.79, 2.99, 25.65], [5.39, 7.45, 23.87], [1.09, 4.17, 45.29], [-4.93, 8.67, 44.91], [0.33, 1.91, 42.86], [3.34, 3.41, 42.86], [1.08, 4.16, 42.91], [-4.93, 8.67, 40.83], [1.09, 4.16, 40.3], [-4.93, 8.68, 37.91], [1.09, 4.16, 37.38], [3.34, 3.41, 35.34], [0.33, 1.91, 35.34], [-4.93, 8.68, 35.34], [-3.43, 5.67, 33.31], [-4.93, 8.68, 32.78], [1.09, 4.16, 30.39], [-4.93, 8.68, 29.86], [0.35, 1.83, 27.67], [3.35, 3.45, 27.77], [1.08, 4.17, 27.85], [-4.73, 8.51, 25.92], [-3.28, 5.74, 25.53], [2.59, 8.68, 45.29], [4.09, 5.66, 44.91], [1.84, 6.42, 42.86], [4.84, 7.92, 42.86], [2.59, 8.67, 42.91], [4.09, 5.67, 40.83], [2.59, 8.68, 40.3], [4.09, 5.67, 37.91], [2.59, 8.68, 37.38], [4.85, 7.92, 35.34], [1.84, 6.42, 35.34], [4.09, 5.67, 35.34], [-1.92, 10.18, 33.31], [4.09, 5.67, 32.78], [2.59, 8.68, 30.39], [4.09, 5.67, 29.86], [1.86, 6.49, 27.97], [4.84, 7.93, 27.8], [2.6, 8.68, 28.11], [3.84, 5.88, 25.83], [-1.89, 9.59, 25.25], [7.1, 7.18, 45.29], [1.08, 11.68, 44.91], [-1.17, 12.43, 42.86], [-5.68, 6.42, 42.86], [7.1, 7.17, 42.91], [1.09, 11.68, 40.83], [7.1, 7.17, 40.3], [1.09, 11.68, 37.91], [7.1, 7.17, 37.38], [-5.68, 6.42, 35.34], [-1.17, 12.43, 35.34], [1.09, 11.68, 35.34], [2.59, 8.67, 33.31], [1.09, 11.68, 32.78], [7.1, 7.17, 30.39], [1.09, 11.68, 29.86], [-1.2, 12.49, 27.61], [-5.75, 6.36, 27.8], [7.08, 7.16, 28.04], [1.33, 11.4, 25.7], [1.86, 8.4, 24.8], [-1.92, 10.19, 45.29], [-0.42, 7.17, 44.91], [-2.67, 7.92, 42.86], [0.33, 9.42, 42.86], [-1.92, 10.18, 42.91], [-0.42, 7.17, 40.83], [-1.92, 10.18, 40.3], [-0.42, 7.17, 37.91], [-1.92, 10.18, 37.38], [0.33, 9.43, 35.34], [-2.67, 7.92, 35.34], [-0.42, 7.17, 35.34], [1.09, 4.16, 33.31], [-0.42, 7.17, 32.78], [-1.92, 10.18, 30.39], [-0.42, 7.17, 29.86], [-2.68, 7.92, 28.01], [0.37, 9.48, 27.89], [-1.92, 10.2, 27.77], [-0.5, 7.16, 26.04], [0.88, 4.58, 25.48]], "relaxed_positions_A": [[-2.41, 3.77, 6.8], [-0.02, 9.16, 6.56], [-0.03, 13.4, 6.57], [-0.21, 1.84, 6.55], [-0.22, 5.67, 6.56], [5.6, 7.47, 6.94], [1.73, 7.43, 6.94], [-1.92, 7.57, 6.94], [-5.79, 7.61, 6.94], [-3.82, 5.79, 6.78], [3.71, 9.26, 6.78], [3.68, 5.83, 6.82], [-3.84, 9.22, 6.82], [-0.02, 11.27, 7.8], [0.31, 3.75, 7.94], [1.97, 7.49, 9.39], [-2.04, 7.5, 9.41], [-5.55, 7.55, 9.39], [5.48, 7.54, 9.41], [3.69, 9.41, 9.37], [3.79, 5.61, 9.33], [-3.73, 9.43, 9.33], [-3.83, 5.64, 9.37], [-1.94, 11.28, 9.43], [1.95, 11.28, 9.43], [-1.98, 3.76, 9.32], [2.04, 3.76, 9.5], [-0.03, 7.53, 10.75], [7.49, 7.51, 10.75], [-3.76, 5.53, 11.95], [-3.76, 9.51, 11.95], [3.76, 5.53, 11.95], [3.76, 9.51, 11.95], [1.88, 3.76, 12.02], [-1.88, 3.76, 12.02], [1.88, 11.28, 12.02], [-1.88, 11.28, 12.02], [0.0, 9.51, 12.1], [0.0, 5.53, 12.1], [0.0, 1.99, 12.1], [0.0, 13.05, 12.1], [-3.76, 7.52, 13.35], [3.76, 7.52, 13.35], [-1.77, 3.76, 14.6], [1.77, 11.28, 14.6], [-1.77, 11.28, 14.6], [1.77, 3.76, 14.6], [0.0, 5.64, 14.68], [0.0, 1.88, 14.68], [0.0, 13.16, 14.68], [0.0, 9.4, 14.68], [-5.75, 7.52, 14.76], [-1.77, 7.52, 14.76], [1.77, 7.52, 14.76], [5.75, 7.52, 14.76], [-3.76, 3.76, 16.01], [3.76, 3.76, 16.01], [0.0, 9.29, 17.26], [0.0, 13.27, 17.26], [0.0, 1.77, 17.26], [0.0, 5.75, 17.26], [5.64, 7.52, 17.34], [1.88, 7.52, 17.34], [-1.88, 7.52, 17.34], [-5.64, 7.52, 17.34], [-3.76, 5.75, 17.42], [3.76, 9.29, 17.42], [3.76, 5.75, 17.42], [-3.76, 9.29, 17.42], [0.17, 11.27, 18.64], [-0.17, 3.76, 18.68], [1.9, 7.53, 19.94], [-1.94, 7.46, 19.94], [-5.43, 7.5, 19.92], [5.44, 7.58, 19.91], [3.65, 9.44, 20.12], [3.7, 5.71, 19.92], [-3.65, 9.34, 19.93], [-3.72, 5.58, 20.12], [-1.98, 11.32, 19.79], [1.96, 11.34, 20.27], [-2.02, 3.69, 20.28], [2.03, 3.71, 19.79], [-0.04, 7.47, 21.54], [0.0, 15.0, 21.07], [-3.82, 5.63, 22.79], [-3.63, 9.61, 22.5], [3.76, 5.47, 22.39], [3.64, 9.43, 22.74], [1.93, 3.72, 22.19], [-1.8, 3.52, 23.0], [1.74, 11.45, 23.06], [-1.8, 11.41, 22.19], [-0.11, 9.58, 22.88], [0.1, 5.29, 22.81], [0.23, 1.77, 22.71], [-0.13, 13.24, 22.76], [-5.2, 7.92, 23.52], [-3.42, 5.69, 45.32], [-1.92, 2.68, 44.93], [3.34, 10.95, 42.89], [-1.17, 4.93, 42.89], [-3.43, 5.69, 42.93], [-1.92, 2.68, 40.86], [-3.42, 5.69, 40.33], [-1.92, 2.68, 37.94], [-3.42, 5.69, 37.41], [-1.17, 4.94, 35.37], [3.34, 10.95, 35.37], [-1.92, 2.68, 35.37], [7.1, 7.19, 33.34], [-1.92, 2.68, 32.81], [-3.42, 5.69, 30.42], [-1.92, 2.68, 29.89], [3.37, 10.89, 27.85], [-1.17, 4.92, 28.02], [-3.42, 5.66, 27.93], [-1.8, 3.0, 25.64], [5.41, 7.43, 23.91], [1.09, 4.19, 45.32], [-4.93, 8.69, 44.93], [0.34, 1.93, 42.89], [3.34, 3.43, 42.89], [1.08, 4.18, 42.93], [-4.93, 8.7, 40.86], [1.09, 4.18, 40.33], [-4.93, 8.7, 37.94], [1.09, 4.18, 37.41], [3.34, 3.43, 35.37], [0.34, 1.93, 35.37], [-4.93, 8.7, 35.37], [-3.42, 5.69, 33.34], [-4.93, 8.7, 32.81], [1.09, 4.18, 30.42], [-4.93, 8.7, 29.89], [0.34, 1.85, 27.72], [3.35, 3.47, 27.79], [1.08, 4.19, 27.85], [-4.72, 8.55, 25.93], [-3.26, 5.77, 25.54], [2.59, 8.7, 45.32], [4.09, 5.68, 44.93], [1.84, 6.44, 42.89], [4.84, 7.94, 42.89], [2.59, 8.7, 42.93], [4.09, 5.69, 40.86], [2.59, 8.7, 40.33], [4.1, 5.69, 37.94], [2.59, 8.7, 37.41], [4.85, 7.94, 35.37], [1.84, 6.44, 35.37], [4.1, 5.69, 35.37], [-1.92, 10.2, 33.34], [4.1, 5.69, 32.81], [2.59, 8.7, 30.42], [4.1, 5.69, 29.89], [1.86, 6.51, 28.0], [4.84, 7.93, 27.84], [2.6, 8.7, 28.09], [3.85, 5.87, 25.83], [-1.89, 9.65, 25.31], [7.1, 7.2, 45.32], [1.09, 11.7, 44.93], [-1.17, 12.46, 42.89], [-5.68, 6.44, 42.89], [7.1, 7.19, 42.93], [1.09, 11.7, 40.86], [7.1, 7.19, 40.33], [1.09, 11.7, 37.94], [7.1, 7.19, 37.41], [-5.68, 6.44, 35.37], [-1.17, 12.46, 35.37], [1.09, 11.7, 35.37], [2.59, 8.7, 33.34], [1.09, 11.7, 32.81], [7.1, 7.19, 30.42], [1.09, 11.7, 29.89], [-1.2, 12.52, 27.67], [-5.74, 6.39, 27.83], [7.09, 7.18, 28.07], [1.35, 11.45, 25.7], [1.94, 8.48, 24.95], [-1.92, 10.21, 45.32], [-0.42, 7.19, 44.93], [-2.67, 7.94, 42.89], [0.33, 9.44, 42.89], [-1.92, 10.2, 42.93], [-0.42, 7.19, 40.86], [-1.92, 10.2, 40.33], [-0.42, 7.19, 37.94], [-1.92, 10.2, 37.41], [0.34, 9.45, 35.37], [-2.67, 7.94, 35.37], [-0.42, 7.19, 35.37], [1.09, 4.18, 33.34], [-0.42, 7.19, 32.81], [-1.92, 10.2, 30.42], [-0.42, 7.19, 29.89], [-2.67, 7.94, 28.03], [0.37, 9.49, 27.93], [-1.91, 10.22, 27.76], [-0.48, 7.19, 26.02], [0.9, 4.61, 25.5]], "largest_force_eV_per_A": 0.034}, "notes_on_the_results": {"warnings": ["MgSc₂S₄'s bare levels, and so the dipole, are those of its partly filled plane, and may be far from a real surface's. So may the line-up, where the crystals hardly bond.", "In the slab of Ca₄As₂O, the elements' potentials have shifted from the bulk's by amounts that differ by 0.30 eV, and their mean places its edges.", "The joined cell has rearranged, moving an atom of Mg in MgSc₂S₄ by 1.6 Å and an atom of Ca in Ca₄As₂O by 2.2 Å, and another search could end elsewhere.", "The crystals have begun to react or mix, and the values include that. These atoms have lost at least half of their shortest bonds to their own crystal, and are bonded to the other: 1 Ca of Ca₄As₂O (from O to S).", "Alone, the slab of MgSc₂S₄ has rearranged, moving an atom of Mg by 1.9 Å. Its bare levels are that slab's, and the work is measured against it.", "Another arrangement ties with the reported one, so its values could have come first.", "The comparison with measurements was made on an earlier build than this pair's runs, and wasn't repeated on theirs."], "why_null": "Values of bare_ionisation_energy_eV, bare_electron_affinity_eV, interface_dipole_eV and other_endings that aren't known to be sound are left out."}, "run_times": ["structure search with the learned potential PET-MAD and D3 (203 atoms): 651 s on 16 vCPUs (AMD EPYC).", "r²SCAN+rVV10 potentials and edges of a bulk crystal in our DFT code, 2 runs (7 to 14 atoms): 5 to 10 s each on 16 vCPUs (AMD EPYC).", "HSE06 band edges of a bulk crystal in our DFT code, 2 runs (7 to 14 atoms): 9 to 12 s each on 16 vCPUs (AMD EPYC).", "r²SCAN+rVV10 relaxation of a slab in our DFT code, 3 runs (98 to 203 atoms): 28 to 606 s each on 16 vCPUs (AMD EPYC).", "r²SCAN+rVV10 single point of a slab in our DFT code, 3 runs (98 to 203 atoms): 17 to 241 s each on 16 vCPUs (AMD EPYC).", "structure search with the learned potential PET-MAD and D3 (203 atoms): 427 s on 16 vCPUs (AMD EPYC).", "r²SCAN+rVV10 single point of a slab in our DFT code, 2 runs (203 atoms): 189 to 355 s each on 16 vCPUs (AMD EPYC, Intel Xeon).", "r²SCAN+rVV10 single point of a slab in our DFT code, 3 runs (98 to 105 atoms): 51 to 149 s each on 8 vCPUs (AMD EPYC, Intel Xeon).", "potentials and band edges of a bulk crystal in our DFT code, in r²SCAN+rVV10, 2 runs (7 to 14 atoms): 7 to 8 s each on 16 vCPUs (AMD EPYC).", "r²SCAN+rVV10 relaxation of a slab in our DFT code (203 atoms): 1,325 s on 32 vCPUs (Intel Xeon).", "r²SCAN+rVV10 relaxation of a slab in our DFT code (98 atoms): 61 s on 16 vCPUs (AMD EPYC).", "energies of bare slabs, with their faces cut and relaxed, in the learned potential PET-MAD with D3 (98 atoms): 42 s on 4 vCPUs (Intel Xeon).", "HSE06 band edges of MgSc₂S₄, at listed points and over the zone, in our DFT code (14 atoms): 20 s on 16 vCPUs (Intel Xeon).", "HSE06 band edges of Ca₄As₂O, at listed points and over the zone, in our DFT code (7 atoms): 11 s on 16 vCPUs (AMD EPYC)."]}